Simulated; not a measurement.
{"formula": "VPd5Pt6", "space_group": "Cmmm", "property": "Bader charges", "method": {"name": "r²SCAN, with Bader's analysis of the density", "program": "our DFT code", "known_error": "In our tests on over 100 crystals, our DFT code's and VASP's mean charges of an element differed by 0.01 e in the median, and by about 0.3 e at most, in perchlorates, where our DFT code's match a calculation with all the electrons."}, "notes": ["Sites are numbered by element in the order of the structure's list, and are given only where an element's atoms differ by 0.05 e or more.", "A Bader charge is not an oxidation state: in a salt it's usually smaller, and in an alloy it also counts how the atoms share the space.", "Our own script averages the atoms' charges, and gives any maximum of the density on a bond between two like atoms of a non-metal or metalloid to those atoms.", "Electrons between the atoms, as in an electride, count as an atom's unless the density has a maximum there.", "The values leave out spin–orbit coupling."], "values": {"mean_charges_e": {"V": 1.46, "Pd": 0.05, "Pt": -0.29}, "charges_of_unlike_sites_e": {"Pd1": 0.09, "Pd2": -0.01, "Pd3": 0.09, "Pt1": -0.34, "Pt2": -0.26}, "mean_basin_volumes_Å3": {"V": 9.0, "Pd": 14.1, "Pt": 16.5}}, "structure": {"cell": {"a": 3.866, "b": 11.727, "c": 7.86}, "sites": [["V", "2a", 0, 0, 0], ["Pd", "2d", 0, 0, 0.5], ["Pd", "4i", 0, 0.3361, 0], ["Pd", "4j", 0, 0.3346, 0.5], ["Pt", "4l", 0, 0.5, 0.2366], ["Pt", "8n", 0, 0.1644, 0.2453]], "relaxed_in": "r²SCAN", "starting_structure": "a guess, made by putting other elements into another crystal's structure, and relaxing or resizing it with learned potentials"}, "ground_state": {"method": "r²SCAN", "program": "our DFT code", "energy_above_hull_meV_per_atom": 0, "magnetic_order": "none"}, "run_times": {"this_property": ["Our DFT code, r²SCAN single point with Bader charges (12 atoms, 540 k-points): 21 s on 16 vCPUs (AMD EPYC)."]}}